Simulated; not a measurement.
{"title": "Ordered monolayers of R–SH (R = 11-aminoundecyl) on bare monoclinic HfO₂(-111)", "method": "Plane-wave PAW DFT in VASP 6.6.1, at 0 K with no vibrations. rev-vdW-DF2 relaxed the structures, and r²SCAN+rVV10, optB88-vdW and BEEF-vdW are single points on those. The three vdW-DFs use VASP's recommended PAW datasets at 500 eV, and r²SCAN+rVV10 harder ones at 600 eV. The single points have real-space projectors, a dipole correction and on a metal a finer mesh of k-points than the relaxations. Smearing is Gaussian, of 0.15 eV on a metal and otherwise 0.03, and energies are extrapolated to none. At each density, rigid molecules with extended chains were packed from random starts, the learned potential PET-MAD-S with D3 relaxed and varied the best of those, and DFT relaxed the lowest few. The free molecule is the lowest of up to four conformers, with its chain extended. A second search on the potential began from the lowest arrangements of the heads and their protons that it had found with ethyl tails.", "known_errors": "This kind of calculation missed our marks against measured monolayers, each of which was compared at its measured density, or else at the one with the lowest energy per molecule. For 33 layers the change of work function was off by 0.5 to 0.6 eV (69 to 87%, by the functional), mostly too negative, which is about as poor as guessing one value. Only 8 of those were measured from a clean face, and there rev-vdW-DF2 was off by 0.4 eV (56%). The tilts of 22 were off by 23° (109%), mostly too large. The thicknesses of 13 were off by 18%, and the densities of 18 by 19%, both mostly too small. The energies are unchecked. A second, harder search of 55 random layers found a packing over 0.1 eV lower for 3 of them, by up to 0.3 eV (16%). It moved their changes of work function, which depend strongly on the packing, by about 0.14 eV (12%) on average, and by up to 1.6 eV. Finer k-points moved 16 layers' energies by at most 0.02 eV (0.3% on average). The layer is a perfect crystal with at most three molecules in its cell, on a flat face. So small a cell can space the heads unevenly, which overstates a layer's crowding. A real layer has disordered chains, domains and pinholes, and may rebuild the face, as thiolates do on Cu, Ag and Au by binding adatoms. The search started from the stated form of the head, with acidic protons free to move, so another form may be lower. No barrier to forming the layer, or to its falling apart, was calculated. The energies leave out the entropy that a gas loses on binding, and any solvent, so they don't by themselves say which density forms. ", "face": {"name": "bare monoclinic HfO₂(-111)", "made": "The slab was cut from the bulk crystal, with 3 trilayers, of which the lowest is held. Its back is bare and relaxed. It keeps the lattice constants of r²SCAN+rVV10, and was relaxed again in each layer's own cell."}, "molecule": {"formula": "C₁₁H₂₅NS", "smiles": "SCCCCCCCCCCCN", "R": "11-aminoundecyl"}, "equation": "R–SH → RS* + H*", "notation": "* marks what is on the face, and a negative energy is downhill from the clean face and the gas. The H* is on one of the face's anions. A tilt is from the face's normal, and the thickness runs from the clean face's highest atom to each molecule's highest, both other than H, and is averaged over the cell's molecules. The change of work function is that of the vacuum level over the face, against that under the slab. It leaves out band bending.", "layers": [{"molecules_per_nm²": 4.58, "area_per_molecule_Å²": 21.8, "molecules_in_the_cell": 2, "k_points": "3×3", "energy_of_the_equation_per_molecule_eV": {"rev-vdW-DF2": -2.13, "r²SCAN+rVV10": -2.32, "optB88-vdW": -2.58, "BEEF-vdW": -1.34}, "energy_per_area_in_rev-vdW-DF2_eV_per_nm²": -9.8, "change_of_work_function_eV": {"rev-vdW-DF2": -0.46, "r²SCAN+rVV10": -0.43, "optB88-vdW": -0.44, "BEEF-vdW": -0.38}, "tilt_of_each_tail_degrees": [42, 41], "thickness_Å": 13.1, "gauche_bonds_within_the_cell's_tails": 0, "each_molecule's_bonds_to_the_face_Å": ["S–Hf 2.58", "S–Hf 2.92"], "packings_relaxed_with_the_potential": 468, "DFT's_other_packings_above_it_eV_per_molecule": [0.01], "notes_on_the_results": {"doubts": ["Protons moved as it relaxed. In each cell the molecules have given 1 to the face, where by the equation they give 2. The values are of the relaxed structure."]}}, {"molecules_per_nm²": 2.29, "area_per_molecule_Å²": 43.7, "molecules_in_the_cell": 1, "k_points": "3×3", "energy_of_the_equation_per_molecule_eV": {"rev-vdW-DF2": -2.5, "r²SCAN+rVV10": -2.76, "optB88-vdW": -2.91, "BEEF-vdW": -1.84}, "energy_per_area_in_rev-vdW-DF2_eV_per_nm²": -5.7, "change_of_work_function_eV": {"rev-vdW-DF2": -1.52, "r²SCAN+rVV10": -1.49, "optB88-vdW": -1.51, "BEEF-vdW": -1.42}, "tilt_of_each_tail_degrees": [67], "thickness_Å": 7.1, "gauche_bonds_within_the_cell's_tails": 0, "each_molecule's_bonds_to_the_face_Å": ["S–Hf 2.61, S–Hf 2.86"], "packings_relaxed_with_the_potential": 220, "DFT's_other_packings_above_it_eV_per_molecule": [0.12, 0.25]}], "between_the_densities": {"molecules_per_nm²_with_the_lowest_energy_per_molecule": {"rev-vdW-DF2": 2.29, "r²SCAN+rVV10": 2.29, "optB88-vdW": 2.29, "BEEF-vdW": 2.29}, "one_density_is_within_0.05_eV_of_the_lowest_in_every_method": true, "energy_of_each_added_molecule_eV": {"from 2.29 to 4.58 per nm²": {"rev-vdW-DF2": -1.8, "r²SCAN+rVV10": -1.9, "optB88-vdW": -2.3, "BEEF-vdW": -0.8}}, "note": "An added molecule's energy is a small difference between two layers, which magnifies their errors several times."}, "structure_of_one_layer": {"molecules_per_nm²": 4.58, "cell_Å": [[6.265, 3.678, 0.0], [-5.605, 3.678, 0.0], [0.0, 0.0, 42.0]], "atoms_Å": ["O -3.95 3.17 1.00 held", "O 4.99 4.09 1.45 held", "O -1.22 4.18 1.55 held", "Hf -2.43 2.31 1.90 held", "O 2.56 4.31 1.95 held", "Hf 3.79 2.56 2.16 held", "Hf 0.65 3.77 2.45 held", "O 1.77 1.99 2.14 held", "Hf -5.03 3.99 2.42 held", "O 0.22 5.78 2.94 held", "O -0.57 2.21 3.15 held", "O -3.36 3.06 3.49 held", "O 3.72 2.88 4.13", "O 1.03 3.84 4.50", "O 0.23 0.27 4.73", "Hf -0.11 5.70 5.04", "O -1.38 4.10 5.26", "Hf -0.28 2.25 5.30", "Hf -3.34 3.49 5.49", "O -2.23 1.68 5.54", "Hf 2.76 3.79 5.74", "O 1.79 1.81 6.07", "O 1.62 5.60 6.27", "O 4.52 2.94 6.60", "O -0.26 2.61 7.35", "O -3.02 3.54 7.66", "O 2.42 3.67 7.84", "Hf 1.47 1.70 8.22", "O -5.35 3.76 8.66", "Hf 2.03 5.62 8.48", "Hf 4.50 3.21 8.56", "O 0.03 5.07 8.64", "Hf -1.27 3.50 8.92", "O -2.21 1.53 9.11", "O -2.36 5.38 9.28", "O 0.45 2.60 9.86", "S 1.90 5.22 11.03", "C 0.48 6.24 11.55", "C 0.37 6.34 13.06", "C -0.51 7.53 13.46", "C -0.59 7.71 14.97", "C -1.39 8.95 15.36", "C -1.49 9.15 16.86", "C -2.27 10.39 17.26", "C -2.38 10.58 18.77", "C -3.16 11.83 19.16", "C -3.29 12.04 20.67", "C -4.08 13.29 21.02", "N -4.22 13.47 22.47", "H -0.45 5.81 11.12", "H 0.61 7.25 11.11", "H -0.02 5.40 13.47", "H 1.38 6.47 13.49", "H -0.09 8.44 13.00", "H -1.52 7.42 13.03", "H -1.04 6.82 15.43", "H 0.43 7.79 15.38", "H -0.93 9.84 14.89", "H -2.41 8.88 14.92", "H -0.47 9.20 17.29", "H -1.96 8.25 17.32", "H -3.28 10.35 16.82", "H -1.79 11.28 16.81", "H -2.86 9.69 19.22", "H -1.37 10.63 19.21", "H -4.17 11.79 18.71", "H -2.68 12.72 18.71", "H -2.28 12.10 21.12", "H -3.78 11.16 21.14", "H -5.10 13.20 20.60", "H -3.61 14.16 20.51", "H -3.34 13.80 22.89", "H -4.91 14.20 22.68", "S -1.74 3.65 11.80", "C -2.95 4.95 12.29", "C -3.09 5.11 13.81", "C -3.98 6.31 14.21", "C -4.09 6.50 15.73", "C -4.89 7.74 16.14", "C -5.00 7.93 17.66", "C -5.77 9.18 18.08", "C -5.88 9.37 19.60", "C -6.66 10.62 20.01", "C -6.79 10.79 21.52", "C -7.62 12.00 21.92", "N -7.92 11.96 23.36", "H -3.91 4.72 11.81", "H -2.59 5.89 11.83", "H -3.51 4.18 14.24", "H -2.09 5.23 14.26", "H -3.57 7.23 13.75", "H -4.99 6.19 13.77", "H -4.54 5.60 16.18", "H -3.07 6.57 16.16", "H -4.43 8.64 15.70", "H -5.91 7.68 15.71", "H -3.98 7.97 18.09", "H -5.47 7.03 18.11", "H -6.79 9.14 17.65", "H -5.30 10.07 17.64", "H -6.36 8.48 20.05", "H -4.86 9.41 20.04", "H -7.67 10.58 19.56", "H -6.18 11.51 19.57", "H -5.79 10.88 21.98", "H -7.25 9.89 21.96", "H -8.59 11.99 21.38", "H -7.10 12.93 21.60", "H -7.04 12.00 23.89", "H -8.46 12.78 23.65", "H 0.96 3.26 10.42", "H -2.69 2.63 11.68"]}, "run_times": ["rev-vdW-DF2 relaxation of a molecule in VASP, with the learned potential PET-MAD-S choosing the steps, 3 runs (38 atoms): 354 to 620 s each on 32 vCPUs (AMD EPYC, Intel Xeon).", "single points of a molecule in VASP, in rev-vdW-DF2, optB88-vdW, BEEF-vdW (38 atoms): 423 s on 32 vCPUs (AMD EPYC).", "single points of a molecule in VASP, in r²SCAN+rVV10 (38 atoms): 360 s on 32 vCPUs (AMD EPYC).", "search over packings with the learned potential PET-MAD-S and D3, 6 runs (54 to 112 atoms): 282 to 1,342 s each on 32 vCPUs (AMD EPYC, Intel Xeon).", "rev-vdW-DF2 relaxation in VASP, with the learned potential PET-MAD-S choosing the steps, 5 runs (74 to 112 atoms): 545 to 1,149 s each on 32 vCPUs (AMD EPYC).", "rev-vdW-DF2 relaxation in VASP, with the learned potential PET-MAD-S choosing the steps, 3 runs (36 atoms): 780 to 1,187 s each on 16 vCPUs (AMD EPYC, Intel Xeon).", "single points in VASP, in rev-vdW-DF2, optB88-vdW, BEEF-vdW, 2 runs (74 to 112 atoms): 499 to 824 s each on 32 vCPUs (AMD EPYC).", "single points in VASP, in r²SCAN+rVV10, 3 runs (36 to 112 atoms): 738 to 1,105 s each on 32 vCPUs (AMD EPYC, Intel Xeon).", "single points in VASP, in rev-vdW-DF2, with spin, 2 runs (74 to 112 atoms): 435 to 484 s each on 32 vCPUs (AMD EPYC).", "single points in VASP, in rev-vdW-DF2, optB88-vdW, BEEF-vdW (36 atoms): 1,134 s on 16 vCPUs (AMD EPYC).", "search over packings with the learned potential PET-MAD-S and D3, 6 runs (45 to 74 atoms): 170 to 483 s each on 16 vCPUs (AMD EPYC)."]}